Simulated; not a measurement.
{"material": "Fm-3m Au(111) on R3m RbIO₃(11-20)", "family": "metals on semiconductors and insulators", "design": {"substrate": "RbIO3", "film": "Au", "fit": 1}, "method": "One abrupt interface between two stoichiometric slabs in vacuum, at 0 K, with the film strained to the substrate. Indices are on the axes of each space group's standard setting. Each crystal was relaxed beforehand in r²SCAN+rVV10 in VASP. The learned potential PET-MAD ranked its faces and endings, and with D3 chose the arrangement, and but for magnetic metals and some other magnets set the film's thinning and inner displacements and each slab's far face, which DFT holds as they are. r²SCAN+rVV10 in our DFT code (PAW, 480 eV, dipole correction) relaxed up to 6 Å on each side of the interface, and the same atoms of each slab alone, for up to three pairs of endings. The values are those of the pair with the highest work of separation less the cost of its two cuts, which is the potential's less what the bare slabs gain in DFT. Band edges are those of the unstrained bulk crystals in HSE06, plus any spin–orbit shift from r²SCAN in VASP, lined up by the atoms' potentials in each slab's middle, and followed to the interface along any field there.", "check_against_measurements": {"summary": "The barriers were compared with published measurements on 249 pairs, whatever face was measured and with a pair's two barriers related by its measured gap, and were 0.45 eV off for electrons and 0.53 for holes (root mean square), with the largest misses on wide gaps. Their differences between two substrates under one metal beat predicting none, though for electrons only narrowly without the gaps of over 5 eV, but those between two metals on one substrate didn't: they were 0.44 eV off against 0.38, though 70% of those measured at 0.2 eV or more had the right sign. The works were compared with those of 62 pairs, mostly from liquid drops on ceramics or glass and then raised by 28% (the median by which the solid metals' calculated surface energies exceed their liquids' measured surface tensions), and were 0.76 J/m² too high on average, most of all on nitrides, SiC and diamond, and their differences were worse than predicting none (1.04 against 0.54 J/m²). The dipole is unchecked. Where two metals' barriers were calculated to differ by 0.65 eV or more, the measured difference was typically a third of that, so a ranking of metals is the calculation's, and may not hold in real contacts. The 25 electron barriers that were calculated at 0.6 eV or less, with 1.5 eV or more for holes, were 0.5 eV too low on average. About a fifth of the library was added after this comparison: most of its magnets, ordered alloys and semimetals, every crystal of over 24 atoms, and those with Pr, Nd or a noble gas. Eleven electron barriers with those metals, seven of them Cr's, were then 0.77 eV off, or 0.43 without Cr on BN, which was 2.2 eV too low. Three more were stopped unfinished.", "properties": {"electron barrier": {"bar": "missed, with an error in a change of substrate of 0.63 eV, against a bar of 0.40 and 1.31 for predicting no change", "least_change_taken_as_resolved": "0.65 eV"}, "hole barrier": {"bar": "missed, with an error in a change of substrate of 0.80 eV, against a bar of 0.40 and 1.71 for predicting no change", "least_change_taken_as_resolved": "0.8 eV"}}, "failed": {"a barrier's change between two metals on one substrate": "an error of 0.44 eV, against a bar of 0.40 and 0.38 for predicting no change", "work of separation": "an error in a change of 1.04 J/m², against a bar of 0.45 and 0.54 for predicting no change"}}, "warnings": ["Nothing tests how far the two crystals would react in time, or whether this interface could be grown. Other faces, endings or oxygen contents can give very different values."], "caution": "Some of these results are doubtful; see the notes after them.", "substrate": {"formula": "RbIO3", "space_group": "R3m", "lattice_lengths_A": [6.315, 6.315, 7.751], "face": "(11-20)", "cells_in_the_ending": 1, "outer_planes_before_relaxing": "O, RbIO at 1.4 Å, O at 2.8 Å", "on_the_relaxed_bare_face": "each element's outermost atom lies at a depth of 0.0 Å for O, 1.0 Å for I and 1.2 Å for Rb", "hse06_gap_eV": 3.59, "r2scan_rvv10_gap_without_spin_orbit_coupling_eV": 3.05, "spin_orbit_coupling_included": true, "bare_ionisation_energy_eV": 6.67, "bare_electron_affinity_eV": 3.09}, "film": {"formula": "Au", "space_group": "Fm-3m", "lattice_lengths_A": [4.112, 4.112, 4.112], "face": "(111)", "cells_in_the_ending": 1, "outer_planes_before_relaxing": "Au, Au at 2.4 Å", "note": "The lattice lengths are the unstrained crystal's, and the bare levels the strained film's.", "bare_work_function_eV": 5.19}, "fit": "15 cells of Au(111) on 4 of RbIO₃(11-20), with [10-1] along [1-10-1], in 113.0 Å² and 195 atoms; the film is strained by +2.5% and +0.5% in the plane and −2.0% along its normal", "values": {"electron_barrier_eV": 1.26, "hole_barrier_eV": 2.33, "work_of_separation_J_per_m2": 0.48, "shortest_distance_across_A": 2.48, "interface_dipole_eV": 0.84}, "standard_errors": {}, "definitions": {"electron_barrier_eV": "The substrate's conduction edge less the Fermi level.", "hole_barrier_eV": "The Fermi level less the substrate's valence edge.", "work_of_separation_J_per_m2": "The energy to part the interface into two relaxed slabs, with the film still strained.", "shortest_distance_across_A": "The shortest distance between an atom of the substrate and one of the film.", "interface_dipole_eV": "How far joining raises the film's levels against the substrate's, from where a common vacuum level puts them."}, "search": ["the learned potential PET-MAD, with D3's dispersion, relaxed 32 placings, and has a work of separation of 0.46 J/m² for this one", "RbIO₃ ends, before relaxing and in one cell of its face, in O, RbIO at 1.4 Å, O at 2.8 Å"], "other_endings": [], "bonding": "shortest distance across 2.48 Å (Au–O, the film's atom first); contacts within 1.17 times their covalent radii and 0.7 Å of both atoms' shortest: Au–Rb 6.2 per nm² at 3.47–3.91 Å", "structure": {"cell_A": [[-8.937, 0.0, 0.0], [4.442, -12.648, 0.0], [0.0, 0.0, 43.2]], "symbols": "O Rb I O O O Rb I O O O Rb I O O O Rb I O O O Rb I O O O Rb I O O O Rb I O O O Rb I O O O Rb I O O O Rb I O O O Rb I O O O Rb I O O O Rb I O O O Rb I O O O Rb I O O O Rb I O O O Rb I O O O Rb I O O O Rb I O O O Rb I O O O Rb I O O O Rb I O O O Rb I O O O Rb I O O Au Au Au Au Au Au Au Au Au Au Au Au Au Au Au Au Au Au Au Au Au Au Au Au Au Au Au Au Au Au Au Au Au Au Au Au Au Au Au Au Au Au Au Au Au Au Au Au Au Au Au Au Au Au Au Au Au Au Au Au Au Au Au Au Au Au Au Au Au Au Au Au Au Au Au", "substrate_atoms": 120, "positions_from_the_learned_potential_A": [[-2.21, -4.58, 6.8], [-4.45, -3.1, 8.01], [-2.15, -6.05, 7.86], [-0.34, -0.09, 7.93], [-2.39, -5.24, 9.48], [-2.32, -1.97, 9.65], [-4.51, -6.39, 11.1], [-2.18, -3.11, 11.08], [-0.36, -3.33, 11.08], [-2.33, -1.91, 12.47], [-2.34, -5.08, 12.87], [-4.47, -3.16, 14.25], [-2.19, -6.25, 14.25], [-0.38, -0.13, 14.25], [-2.34, -5.08, 15.63], [-2.33, -1.91, 16.02], [-4.48, -6.32, 17.4], [-2.18, -3.08, 17.4], [-0.38, -3.29, 17.4], [-2.33, -1.91, 18.78], [-2.34, -5.08, 19.18], [-4.52, -3.25, 20.5], [-2.2, -6.27, 20.57], [-0.35, -0.21, 20.54], [-2.36, -5.15, 22.02], [-2.47, -2.13, 22.14], [-4.47, -6.38, 23.65], [-2.16, -2.94, 23.74], [-0.35, -3.16, 23.61], [-2.24, -1.38, 24.73], [2.25, -10.91, 6.8], [0.01, -9.42, 8.01], [2.3, -12.38, 7.86], [-4.82, -6.41, 7.93], [2.07, -11.56, 9.48], [2.14, -8.3, 9.65], [-4.5, -0.06, 11.1], [2.27, -9.43, 11.08], [-4.84, -9.66, 11.08], [2.12, -8.24, 12.47], [2.12, -11.4, 12.87], [-0.02, -9.48, 14.25], [2.26, -12.57, 14.25], [-4.86, -6.46, 14.25], [2.12, -11.4, 15.63], [2.12, -8.24, 16.02], [-0.03, -12.65, 17.4], [2.27, -9.41, 17.4], [-4.86, -9.62, 17.4], [2.12, -8.24, 18.78], [2.12, -11.4, 19.18], [-0.04, -9.54, 20.48], [2.27, -12.61, 20.55], [-4.84, -6.51, 20.56], [2.18, -11.47, 21.99], [2.1, -8.46, 22.16], [0.01, -12.61, 23.56], [2.28, -9.4, 23.71], [-4.84, -9.56, 23.77], [2.05, -7.94, 24.83], [-6.67, -4.58, 6.8], [0.02, -3.1, 8.01], [-6.62, -6.05, 7.86], [-4.81, -0.09, 7.93], [-6.85, -5.24, 9.48], [-6.79, -1.97, 9.65], [-0.04, -6.39, 11.1], [-6.65, -3.11, 11.08], [-4.83, -3.33, 11.08], [-6.8, -1.91, 12.47], [-6.81, -5.08, 12.87], [-0.01, -3.16, 14.25], [-6.66, -6.25, 14.25], [-4.84, -0.13, 14.25], [-6.81, -5.08, 15.63], [-6.8, -1.91, 16.02], [-0.01, -6.32, 17.4], [-6.65, -3.08, 17.4], [-4.85, -3.29, 17.4], [-6.8, -1.91, 18.78], [-6.81, -5.08, 19.18], [-0.02, -3.23, 20.53], [-6.66, -6.28, 20.56], [-4.83, -0.14, 20.58], [-6.78, -5.16, 22.02], [-6.76, -2.15, 22.17], [-0.01, -6.25, 23.64], [-6.6, -2.96, 23.79], [-4.8, -3.31, 23.82], [-6.65, -1.37, 24.75], [-2.22, -10.91, 6.8], [-4.46, -9.42, 8.01], [-2.17, -12.38, 7.86], [-0.36, -6.41, 7.93], [-2.4, -11.56, 9.48], [-2.33, -8.3, 9.65], [-0.03, -0.06, 11.1], [-2.2, -9.43, 11.08], [-0.38, -9.66, 11.08], [-2.35, -8.24, 12.47], [-2.35, -11.4, 12.87], [-4.49, -9.48, 14.25], [-2.2, -12.57, 14.25], [-0.39, -6.46, 14.25], [-2.35, -11.4, 15.63], [-2.35, -8.24, 16.02], [-4.49, -12.65, 17.4], [-2.2, -9.41, 17.4], [-0.4, -9.62, 17.4], [-2.35, -8.24, 18.78], [-2.35, -11.4, 19.18], [-4.53, -9.55, 20.49], [-2.21, -12.6, 20.55], [-0.38, -6.48, 20.6], [-2.38, -11.47, 21.99], [-2.44, -8.45, 22.16], [-4.47, -12.57, 23.64], [-2.13, -9.41, 23.68], [-0.34, -9.71, 23.51], [-2.08, -7.95, 24.82], [-2.98, -7.86, 36.4], [-2.98, -6.17, 34.03], [-1.49, -7.01, 31.71], [-2.98, -7.83, 29.39], [-2.99, -6.08, 27.05], [-4.47, -10.39, 36.4], [-4.47, -8.7, 34.03], [-2.98, -9.53, 31.71], [-4.47, -10.37, 29.39], [-4.47, -8.66, 27.06], [0.0, -7.86, 36.4], [0.0, -6.17, 34.03], [1.49, -7.01, 31.71], [-0.0, -7.85, 29.37], [0.0, -6.1, 27.1], [-1.49, -10.39, 36.4], [-1.49, -8.7, 34.03], [-0.01, -9.53, 31.71], [-1.49, -10.36, 29.36], [-1.49, -8.67, 27.04], [-7.43, -0.27, 36.4], [-2.99, -11.23, 34.03], [-1.5, -12.06, 31.71], [-7.41, -0.24, 29.39], [-3.0, -11.19, 27.0], [-5.96, -7.86, 36.4], [-5.96, -6.17, 34.03], [-4.47, -7.01, 31.71], [-5.96, -7.83, 29.39], [-5.93, -6.09, 27.05], [1.48, -10.39, 36.4], [1.49, -8.7, 34.03], [2.97, -9.53, 31.71], [1.48, -10.36, 29.36], [1.49, -8.67, 27.05], [-4.45, -0.27, 36.4], [-0.01, -11.23, 34.03], [1.48, -12.06, 31.71], [-4.45, -0.26, 29.32], [-0.0, -11.18, 26.99], [-5.95, -2.8, 36.4], [-5.94, -1.11, 34.03], [-4.46, -1.95, 31.71], [-5.95, -2.77, 29.37], [-5.93, -1.07, 27.01], [-1.47, -0.27, 36.4], [2.97, -11.23, 34.03], [-4.48, -12.06, 31.71], [-1.49, -0.24, 29.39], [2.99, -11.2, 27.0], [-2.97, -2.8, 36.4], [-2.97, -1.11, 34.03], [-1.48, -1.95, 31.71], [-2.97, -2.77, 29.37], [-2.97, -1.08, 27.01], [-4.46, -5.33, 36.4], [-4.46, -3.64, 34.03], [-2.97, -4.48, 31.71], [-4.46, -5.29, 29.41], [-4.46, -3.61, 26.99], [0.01, -2.8, 36.4], [0.01, -1.11, 34.03], [-7.44, -1.95, 31.71], [0.01, -2.78, 29.4], [0.02, -1.09, 27.09], [-1.48, -5.33, 36.4], [-1.48, -3.64, 34.03], [0.01, -4.48, 31.71], [-1.49, -5.31, 29.42], [-1.46, -3.64, 27.02], [1.49, -5.33, 36.4], [-7.44, -3.64, 34.03], [-5.95, -4.48, 31.71], [1.5, -5.31, 29.42], [-7.45, -3.65, 27.02]], "relaxed_positions_A": [[-2.21, -4.58, 6.8], [-4.45, -3.1, 8.01], [-2.15, -6.05, 7.86], [-0.34, -0.09, 7.93], [-2.39, -5.24, 9.48], [-2.32, -1.97, 9.65], [-4.51, -6.39, 11.1], [-2.18, -3.11, 11.08], [-0.36, -3.33, 11.08], [-2.33, -1.91, 12.47], [-2.34, -5.08, 12.87], [-4.47, -3.16, 14.25], [-2.19, -6.25, 14.25], [-0.38, -0.13, 14.25], [-2.34, -5.08, 15.63], [-2.33, -1.91, 16.02], [-4.48, -6.32, 17.4], [-2.18, -3.08, 17.4], [-0.38, -3.29, 17.4], [-2.33, -1.91, 18.78], [-2.34, -5.08, 19.18], [-4.51, -3.23, 20.52], [-2.19, -6.26, 20.56], [-0.37, -0.17, 20.53], [-2.33, -5.14, 21.99], [-2.42, -2.12, 22.12], [-4.46, -6.29, 23.68], [-2.14, -2.9, 23.73], [-0.34, -3.14, 23.61], [-2.24, -1.36, 24.69], [2.25, -10.91, 6.8], [0.01, -9.42, 8.01], [2.3, -12.38, 7.86], [-4.82, -6.41, 7.93], [2.07, -11.56, 9.48], [2.14, -8.3, 9.65], [-4.5, -0.06, 11.1], [2.27, -9.43, 11.08], [-4.84, -9.66, 11.08], [2.12, -8.24, 12.47], [2.12, -11.4, 12.87], [-0.02, -9.48, 14.25], [2.26, -12.57, 14.25], [-4.86, -6.46, 14.25], [2.12, -11.4, 15.63], [2.12, -8.24, 16.02], [-0.03, -12.65, 17.4], [2.27, -9.41, 17.4], [-4.86, -9.62, 17.4], [2.12, -8.24, 18.78], [2.12, -11.4, 19.18], [-0.04, -9.53, 20.5], [2.27, -12.59, 20.55], [-4.85, -6.48, 20.55], [2.17, -11.46, 21.98], [2.09, -8.44, 22.12], [0.01, -12.55, 23.61], [2.3, -9.31, 23.69], [-4.83, -9.51, 23.67], [2.12, -7.86, 24.76], [-6.67, -4.58, 6.8], [0.02, -3.1, 8.01], [-6.62, -6.05, 7.86], [-4.81, -0.09, 7.93], [-6.85, -5.24, 9.48], [-6.79, -1.97, 9.65], [-0.04, -6.39, 11.1], [-6.65, -3.11, 11.08], [-4.83, -3.33, 11.08], [-6.8, -1.91, 12.47], [-6.81, -5.08, 12.87], [-0.01, -3.16, 14.25], [-6.66, -6.25, 14.25], [-4.84, -0.13, 14.25], [-6.81, -5.08, 15.63], [-6.8, -1.91, 16.02], [-0.01, -6.32, 17.4], [-6.65, -3.08, 17.4], [-4.85, -3.29, 17.4], [-6.8, -1.91, 18.78], [-6.81, -5.08, 19.18], [-0.03, -3.21, 20.53], [-6.66, -6.26, 20.56], [-4.84, -0.14, 20.55], [-6.78, -5.14, 21.99], [-6.78, -2.13, 22.13], [0.01, -6.21, 23.65], [-6.59, -2.91, 23.75], [-4.8, -3.26, 23.73], [-6.63, -1.36, 24.7], [-2.22, -10.91, 6.8], [-4.46, -9.42, 8.01], [-2.17, -12.38, 7.86], [-0.36, -6.41, 7.93], [-2.4, -11.56, 9.48], [-2.33, -8.3, 9.65], [-0.03, -0.06, 11.1], [-2.2, -9.43, 11.08], [-0.38, -9.66, 11.08], [-2.35, -8.24, 12.47], [-2.35, -11.4, 12.87], [-4.49, -9.48, 14.25], [-2.2, -12.57, 14.25], [-0.39, -6.46, 14.25], [-2.35, -11.4, 15.63], [-2.35, -8.24, 16.02], [-4.49, -12.65, 17.4], [-2.2, -9.41, 17.4], [-0.4, -9.62, 17.4], [-2.35, -8.24, 18.78], [-2.35, -11.4, 19.18], [-4.52, -9.54, 20.51], [-2.21, -12.59, 20.55], [-0.39, -6.47, 20.56], [-2.36, -11.46, 21.98], [-2.4, -8.44, 22.13], [-4.46, -12.52, 23.68], [-2.13, -9.32, 23.68], [-0.34, -9.63, 23.54], [-2.13, -7.86, 24.76], [-2.97, -7.85, 36.41], [-2.97, -6.16, 34.03], [-1.48, -7.0, 31.72], [-2.98, -7.82, 29.4], [-2.99, -6.07, 27.09], [-4.47, -10.38, 36.41], [-4.47, -8.69, 34.03], [-2.98, -9.53, 31.72], [-4.47, -10.37, 29.41], [-4.47, -8.67, 27.1], [0.01, -7.85, 36.41], [0.01, -6.16, 34.03], [1.5, -7.0, 31.72], [0.01, -7.83, 29.4], [0.0, -6.1, 27.12], [-1.49, -10.38, 36.41], [-1.49, -8.69, 34.03], [0.0, -9.53, 31.72], [-1.49, -10.36, 29.39], [-1.48, -8.67, 27.09], [-7.43, -0.26, 36.41], [-2.98, -11.22, 34.03], [-1.49, -12.06, 31.72], [-7.41, -0.23, 29.41], [-3.0, -11.18, 27.04], [-5.95, -7.85, 36.41], [-5.95, -6.16, 34.03], [-4.46, -7.0, 31.72], [-5.95, -7.82, 29.4], [-5.93, -6.08, 27.09], [1.49, -10.38, 36.41], [1.49, -8.69, 34.03], [2.98, -9.53, 31.72], [1.49, -10.36, 29.39], [1.48, -8.67, 27.08], [-4.45, -0.26, 36.41], [-0.0, -11.22, 34.03], [1.48, -12.06, 31.72], [-4.45, -0.25, 29.38], [-0.01, -11.18, 27.03], [-5.94, -2.79, 36.41], [-5.94, -1.11, 34.03], [-4.45, -1.94, 31.72], [-5.95, -2.77, 29.38], [-5.94, -1.06, 27.06], [-1.47, -0.26, 36.41], [2.98, -11.22, 34.03], [-4.47, -12.06, 31.72], [-1.49, -0.23, 29.41], [2.98, -11.19, 27.03], [-2.96, -2.79, 36.41], [-2.96, -1.11, 34.03], [-1.47, -1.94, 31.72], [-2.96, -2.77, 29.38], [-2.97, -1.07, 27.06], [-4.46, -5.32, 36.41], [-4.45, -3.64, 34.03], [-2.97, -4.47, 31.72], [-4.46, -5.29, 29.43], [-4.46, -3.6, 27.04], [0.02, -2.79, 36.41], [0.02, -1.11, 34.03], [-7.43, -1.94, 31.72], [0.01, -2.78, 29.41], [0.01, -1.08, 27.13], [-1.48, -5.32, 36.41], [-1.48, -3.64, 34.03], [0.01, -4.47, 31.72], [-1.49, -5.3, 29.43], [-1.47, -3.64, 27.04], [1.5, -5.32, 36.41], [-7.43, -3.64, 34.03], [-5.95, -4.47, 31.72], [1.51, -5.3, 29.43], [-7.45, -3.64, 27.05]], "largest_force_eV_per_A": 0.07}, "notes_on_the_results": {"known_limit": "Against measurements of liquid metals on crystals with a gap, this method's works of separation did worse than predicting no change. They are those of ideal, clean faces, and can be many times the measured ones, above all on diamond, SiC and nitrides. "}, "run_times": ["structure search with the learned potential PET-MAD and D3 (195 atoms): 345 s on 16 vCPUs (Intel Xeon).", "r²SCAN+rVV10 potentials and edges of a bulk crystal in our DFT code (5 atoms): 5 s on 16 vCPUs (AMD EPYC).", "HSE06 band edges of a bulk crystal in our DFT code (5 atoms): 7 s on 16 vCPUs (AMD EPYC).", "r²SCAN+rVV10 relaxation of a slab in our DFT code, 3 runs (75 to 195 atoms): 104 to 927 s each on 16 vCPUs (AMD EPYC).", "r²SCAN+rVV10 single point of a slab in our DFT code (195 atoms): 412 s on 60 vCPUs (AMD EPYC).", "r²SCAN+rVV10 single point of a slab in our DFT code, 2 runs (75 to 120 atoms): 195 to 219 s each on 16 vCPUs (AMD EPYC)."]}